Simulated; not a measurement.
{"film": "amorphous In–Ga–Zn oxide (In:Ga:Zn = 10:1:1)", "defect": "one F in place of an O", "series": "F atoms in place of O in amorphous In–Ga–Zn oxide (In:Ga:Zn = 10:1:1), from site to site", "method": "Plane-wave PAW DFT in our DFT code, at the one k-point (¼, ¼, ¼) and at the film's own fixed lattice. r²SCAN found the structures, with the middle of a smooth cutoff at 330 eV in the searches and then at 540 eV. HSE06, DD-PBE0 and HISS are single points at those structures, at 510 eV. DD-PBE0 has 1/ε∞ = 0.25 of exact exchange, by the film's calculated ε∞, and HISS is a double range-separated hybrid. An even number of electrons was relaxed without spin, and then tested for a lower magnetic state in r²SCAN, but not in the hybrids. \"HSE06, relaxed\" is no single point, but has each structure converged again in HSE06. At each charge DFT relaxed starting structures about the site. Where a first round of those gave a form of the wanted sort, with an even number of electrons, a learned potential proposed more. The lowest form of that sort was taken, which needn't be the lowest in the cell. Where hops were searched, it then settled, step by step, into any lower minimum that it reaches with its charge kept, either over less than 0.2 eV or, if that minimum is no hop away, by a way no higher than its lowest hop. The film wasn't annealed about it. At +1 it's the ion F⁻ at the chosen O's site, or within 2.5 Å of it. At −1, r²SCAN searched for a form that traps two further electrons on metals, of which one lies within 4.2 Å of that site or of the ion. Where there is none, or the level (+1/−1) lies over the conduction edge, it's a shallow donor as far as this search shows, and any such trap is at most metastable. Its starts had the ion at or beside its site, so that form and level are for an ion that has had no time to diffuse away. Parting into a neutral vacancy and a distant ion is often lower, and is estimated apart, where both were calculated. That adds the vacancy's formation energy to that of the added ion that is its cell's lowest in r²SCAN, with no interaction or barrier. Charge 0 wasn't searched, since all three traps of one electron that we tested gave it to the band in a larger cell. A hop moves the defect by over 1.5 Å, or changes which anions are bonded to each other. It keeps its charge all the way, and in r²SCAN has a barrier back of at least 0.15 eV. Ways on which the charge leaves for a band weren't aimed at, and don't count. A move of under 2.5 Å counts only if the ion both loses a metal and gains one. Changing places with an O was hardly searched. A hop may only cross the void that it's in, and leaving that can take several times as much, so the lowest doesn't show how mobile it is. Its hops were aimed at places between the film's atoms. Most leave its own site vacant, though an O may move in. Those by way of a second vacancy, which may be far lower, weren't searched. A hop's barrier is r²SCAN's highest saddle over the start, with no zero-point energy or correction for images. Where it has several, those within 0.1 eV of that one were tested too, and some lower ones, as where its prefactor is large. Its rate adds the waiting time over any of them that lengthens the wait by a quarter or more in some method. An untested one may still be the slowest. A rate is along that one way, and counts no time in any minimum but the start. A hop's end may fall further. A single hop may be undone, so these aren't the activation energies of diffusion. Climbing-image nudged elastic bands (NEBs) ran towards the likeliest neighbouring minima. A saddle was sought at each hump, and any that converged was relaxed down both sides, until saddles, or NEBs with no hump, joined the two ends, or a few rounds had run. The lowest hops found are given, with each sort of end in turn. Rates are from harmonic transition-state theory with quantum modes and no thermal expansion, times Skodje and Truhlar's tunnelling factor for a parabolic barrier. A prefactor is one saddle's rate divided by exp(−barrier/kT), so it includes the zero-point energy, which the barrier leaves out. Every method's rate has r²SCAN's prefactor, in which any other mode within 15 cm⁻¹ of zero counts as 15. The modes are the whole cell's, at the lower cutoff. Structures and charges are r²SCAN's. A way that was still unjoined after a few rounds of NEBs was dropped, unless those put it under every joined hop, in which case more were run. In, Ga and Zn count as bonded to O, F or N within 2.65, 2.35 and 2.5 Å, and to Cl within 0.35 more. Two anions are bonded within 2.1 Å, or 2.3 with Cl. A metal's count of O leaves out an added O₂. Its bond to O is broken or made if it passes that length by 0.15 Å on both sides.", "film's_making": "The film is modelled by 7 cubic, periodic and stoichiometric cells of 177 atoms, with no surface and no hydrogen of their own. A learned potential cooled each from a melt, at 30 K/ps from 1,900 to 700 K, at no pressure. Most compositions were cooled more slowly, but those like this one then tend to crystallise. 1 more of this film's cells was dropped for beginning to crystallise. r²SCAN relaxed the cells to zero pressure, though a cube keeps a shear stress of about 1 GPa, and aged them: it put a vacancy (neutral, and +2) or a proton at each O, or a hydride beside each metal atom, relaxed, undid that and relaxed again, and kept any form that was over 0.04 eV lower with no O–O or metal–metal bond. A wider search can still find lower ones. A sputtered or ALD film isn't made so, and its structure may differ.", "known_errors": "At 14 sites of seven such defects in two compositions, r²SCAN's search was repeated with about twice the starts and paths. Two, of F and Cl in an O's place, found lower starts and hadn't ended. Of the others' 14 lowest barriers, eight stayed within 0.05 eV, and six fell, by 3 to 23%, so a lower hop is often missed. Converged again in cells four times as large, in r²SCAN at the lower cutoff, 13 barriers moved by 0.06 eV (root mean square; 4% of their mean), and one of them by about 20%. Another, which moves 26 atoms, didn't converge there. At the same structures, 94 r²SCAN barriers, none of them O₂'s, differed in VASP by 0.05 eV (root mean square; 4% of their mean), and the oxide ion's by 9%. Against the RPA at the same structures, 131 barriers of F, Cl, N₂ and the oxide ion differed by 8% in r²SCAN, 4% in HSE06, 5% in DD-PBE0 and 14% in HISS (root mean squares, over their mean of 1.3 eV). These defects' prefactors weren't tested, and nor was the harmonic approximation.", "lab_check": "We know of no measured barrier or rate that is surely this defect's, so these values are unchecked.", "cell": {"atoms": "In60 Ga6 Zn6 O105", "side_Å": 13.24, "film's_density_g/cm³": 6.57}, "site": "cell 3, site 150 (In3Zn), an O that was chosen at random, apart from its cell's others", "charges": [{"charge": "+1", "start": {"it_is": "a fluoride ion", "its_anions": [{"atom": "F", "its_metals_(and_how_many_O_each_has)": "In at 2.17 Å (4 O), In at 2.18 Å (4 O)", "Bader_charge_e": -0.8}]}, "search": "18 relaxations at neighbouring places, 14 NEBs and 11 saddles, some of which may be the same", "hops": [{"hop": "F moves to another place", "its_move_Å": 3.21, "its_metals": {"kept": "none", "lost": "In2", "gained": "In3"}, "from_its_site_at_the_start_and_the_end_Å": [0.4, 3.2], "an_O_ends_within_1_Å_of_where_it_was": false, "saddles_on_the_way": 1, "film's_change": {"furthest_move": "F by 3.21 Å", "move_over_0.5_Å": "1 F, 9 O, 1 Ga and 3 In", "bonds_broken": "7 In–O", "bonds_made": "10 In–O, 1 Ga–O and 1 Zn–O"}, "saddle": {"its_unstable_mode_moves_most": "F", "its_anions": [{"atom": "F", "its_metals_(and_how_many_O_each_has)": "In at 2.16 Å (5 O), In at 2.26 Å (5 O), In at 2.29 Å (5 O)", "Bader_charge_e": -0.8}], "atoms_within_3.5_Å_of_the_moving_F_xyz": "F 0.00 0.00 0.00; In 1.15 -0.63 1.72; In -1.61 -0.69 -1.42; In 1.57 1.16 -1.19; O 0.25 0.04 -2.53; O 2.59 0.14 0.27; O -0.82 -1.13 2.26; O -2.49 0.87 -0.37; O 0.53 1.12 2.97; O 0.35 2.76 -1.62; O -2.68 -1.85 0.08; O 1.54 -2.61 1.20", "imaginary_wavenumber_cm⁻¹": 53}, "end": {"it_is": "a fluoride ion", "its_anions": [{"atom": "F", "its_metals_(and_how_many_O_each_has)": "In at 2.21 Å (5 O), In at 2.25 Å (5 O), In at 2.34 Å (5 O)", "Bader_charge_e": -0.8}]}, "end_over_the_start_eV": {"r²SCAN": 0.98, "HSE06": 1.14, "DD-PBE0": 1.14, "HISS": 1.33, "HSE06, relaxed": 1.16}, "barrier_eV": {"r²SCAN": 1.38, "HSE06": 1.51, "DD-PBE0": 1.52, "HISS": 1.7, "HSE06, relaxed": 1.54}, "barrier's_range_across_methods": {"eV": 0.31, "percent_of_their_mean": 20}, "zero-point_change_eV": -0.04, "rates": {"100 °C": {"prefactor_THz": 3.5, "log10_of_the_rate_per_second": {"r²SCAN": -6.1, "HSE06": -7.9, "DD-PBE0": -7.9, "HISS": -10.4, "HSE06, relaxed": -8.3}, "range_in_decades": 4.2}, "250 °C": {"prefactor_THz": 3.0, "log10_of_the_rate_per_second": {"r²SCAN": -0.8, "HSE06": -2.1, "DD-PBE0": -2.1, "HISS": -3.9, "HSE06, relaxed": -2.4}, "range_in_decades": 3.0}, "400 °C": {"prefactor_THz": 2.8, "log10_of_the_rate_per_second": {"r²SCAN": 2.1, "HSE06": 1.1, "DD-PBE0": 1.1, "HISS": -0.2, "HSE06, relaxed": 0.9}, "range_in_decades": 2.3}}, "notes": ["Much of the cell rearranges on the way, so its barrier and prefactor may depend strongly on the cell's size."]}], "barriers_of_the_other_hops_that_were_found,_in_r²SCAN_at_the_lower_cutoff_eV": [2.29, 3.02, 3.09, 3.12, 3.28], "notes": ["r²SCAN's search also met a minimum 0.43 eV under the start, with the defect 3.2 Å away and 2 of the atoms moved by over 0.5 Å."]}], "note_on_the_runs": "A run of rough relaxations has up to four, with the time of all and the steps of the longest.", "run_times": ["rough r²SCAN relaxations of a search, in our DFT code, 5 runs (177 atoms): 403 to 1,056 s each on 4 vCPUs (AMD EPYC, Intel Xeon).", "rough r²SCAN bands, with their saddles and descents, in our DFT code, 15 runs (177 atoms): 436 to 4,207 s each on 4 vCPUs (AMD EPYC, Intel Xeon).", "r²SCAN saddle search and single point, in our DFT code (177 atoms): 611 s on 8 vCPUs (Intel Xeon).", "single points in HSE06, DD-PBE0, HISS, with the search for lower states, in our DFT code, 2 runs (177 atoms): 51 to 54 s each on one H100.", "HSE06 saddle search and single point, in our DFT code (177 atoms): 35 s on one H100.", "r²SCAN relaxation and single point, in our DFT code (177 atoms): 467 s on 8 vCPUs (Intel Xeon).", "HSE06 relaxation and single point, in our DFT code (177 atoms): 27 s on one H100.", "the whole cell's rough r²SCAN force constants, by finite differences, in our DFT code, 2 runs (177 atoms): 226 to 242 s each on one H100."]}